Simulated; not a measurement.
{"film": "amorphous In₂O₃", "defect": "an oxygen vacancy", "series": "Oxygen vacancies in amorphous In₂O₃, from site to site", "method": "Plane-wave PAW DFT in our DFT code, at the one k-point (¼, ¼, ¼) and at the film's own fixed lattice. r²SCAN found the structures, with the middle of a smooth cutoff at 330 eV in the searches and then at 540 eV. HSE06, DD-PBE0 and HISS are single points at those structures, at 510 eV. DD-PBE0 has 1/ε∞ = 0.243 of exact exchange, by the film's calculated ε∞, and HISS is a double range-separated hybrid. An even number of electrons was relaxed without spin, and then tested for a lower magnetic state in r²SCAN, but in the hybrids only at saddles with a narrow gap. \"HSE06, relaxed\" is no single point, but has each structure converged again in HSE06. At each charge DFT relaxed starting structures about the site, and for a full shell that stayed there a learned potential proposed more. The lowest form at the site was taken, which needn't be the lowest in the cell. Where hops were searched, it then settled, step by step, into any lower minimum that it reaches with its electrons kept, either over less than 0.2 eV or, if that minimum is no hop away, by a way no higher than its lowest hop. Values are for the settled form unless they say otherwise. A vacancy lies at that O site of the perfect film which is left over when all O are matched to those by the least movement, so it can move while trapped electrons stay on some of the same metals. An ionised one often settles at another site, and its main level then includes that move. Annealing, which wasn't done, would let an ionised one find lower sites and the glass close up further about it, and so raise its levels. A hop moves an O or H by over 1.5 Å to another site, or changes what an H is bonded to. It keeps any trapped electrons at every minimum and saddle on its way, and in r²SCAN has a barrier back of at least 0.15 eV. Its barrier is r²SCAN's highest saddle over the start, with no zero-point energy or correction for images. Where it has several, those within 0.1 eV of that one were tested too, and some lower ones, as where its prefactor is large. Its rate adds the waiting time over any of them that lengthens the wait by a quarter or more in some method. An untested one may still be the slowest. A rate is along that one way, and counts no time in any minimum but the start. A hop's end may fall further. A single hop may be undone, so these aren't the activation energies of diffusion. Climbing-image nudged elastic bands (NEBs) ran towards the likeliest neighbouring minima. A saddle was sought at each hump, and any that converged was relaxed down both sides, until saddles, or NEBs with no hump, joined the two ends, or a few rounds had run. The lowest hops found are given, with each sort of end in turn. Rates are from harmonic transition-state theory with quantum modes and no thermal expansion, times Skodje and Truhlar's tunnelling factor for a parabolic barrier. A prefactor is one saddle's rate divided by exp(−barrier/kT), so it includes the zero-point energy, which the barrier leaves out. Every method's rate has r²SCAN's prefactor, in which any other mode within 15 cm⁻¹ of zero counts as 15. The modes are the whole cell's, at the lower cutoff. Structures and charges are r²SCAN's. In, Ga and Zn count as bonded to O within 2.65, 2.35 and 2.5 Å, and to H within 2.45, 2.2 and 2.25. A bond to O is broken or made if it passes that by 0.15 Å on both sides. Coordinates are in Å from the O, the vacant site, the H or the middle of two H.", "film's_making": "The film is modelled by 7 cubic, periodic and stoichiometric cells of 180 atoms, with no surface and no hydrogen of their own. A learned potential cooled each from a melt, at 30 K/ps from 1,900 to 700 K, at no pressure. Most compositions were cooled more slowly, but those like this one then tend to crystallise. 5 more of this film's cells were dropped for beginning to crystallise. r²SCAN relaxed the cells to zero pressure, though a cube keeps a shear stress of about 1 GPa, and aged them: it put a vacancy (neutral, and +2) or a proton at each O, or a hydride beside each metal atom, relaxed, undid that and relaxed again, and kept any form that was over 0.04 eV lower with no O–O or metal–metal bond. A wider search can still find lower ones. A sputtered or ALD film isn't made so, and its structure may differ.", "known_errors": "At 34 sites r²SCAN's search was repeated with twice the effort and another seed. Of their 50 lowest barriers, 37 stayed within 0.05 eV. The rest moved by a median of 24%, and three several-fold, mostly as the defect began in another form. At the full cutoff and with opposite finite differences, 12 hops' r²SCAN prefactors moved by 0.08 of a decade (root mean square; 20%), but the harmonic approximation itself wasn't tested. Converged again in cells eight times as large, in r²SCAN at the lower cutoff, 61 barriers moved by 0.10 eV (root mean square; 12% of their mean), and most where the defect rearranges the film widely. Nine more had saddles whose filled level lay over r²SCAN's conduction edge or within 0.3 eV of it, and at least four of those ionised. Even with their electrons kept at the defect, the nine fell by 25% on average (17% in HSE06 at those structures), and two by over 75%. At the same structures, 31 r²SCAN barriers differed in VASP by 0.05 eV (root mean square; 6%). Against the RPA at the same structures, 36 barriers of defects with H were on average 12% lower in r²SCAN, and 7 to 8% in HSE06 and DD-PBE0, while HISS's scattered by 12%. For 24 of bare vacancies, the root mean square difference was 5% in HSE06 and DD-PBE0, 10% in r²SCAN and 14% in HISS. ", "lab_check": "We found no measured barrier or rate that is known to be this defect's, so these values are unchecked. Models of films' anneals and transistors' drift that were built on like calculations have missed their tests against measurements.", "cell": {"atoms": "In72 O108", "side_Å": 13.44, "film's_density_g/cm³": 6.77}, "site": "cell 4, site 148 (In4), an O that was chosen at random, apart from its cell's others", "charges": [{"charge": "+2", "start": {"vacant_O_site_in_the_perfect_film,_which_isn't_the_chosen_one": {"its_metals_(and_how_many_O_each_has)": "In at 2.10 Å (6 O), In at 2.11 Å (5 O), In at 2.13 Å (6 O)", "Bader_charge_e": -1.29, "electron's_potential_energy_over_the_mean_at_O_eV": 0.22}}, "search": "25 relaxations at neighbouring places, 69 NEBs and 81 saddles, after pooling with another search in this cell", "hops": [{"hop": "the vacancy moves", "saddles_on_the_way": 3, "at_the_highest": "a rearrangement on the way", "film's_change": {"furthest_move": "O by 1.70 Å", "move_over_0.5_Å": "9 O and 3 In", "bonds_broken": "9 In–O", "bonds_made": "13 In–O"}, "saddle": {"its_unstable_mode_moves_most": "O", "moving_O's_metals": "In at 2.04 Å (6 O), In at 2.04 Å (6 O), In at 2.30 Å (6 O)", "atoms_within_3.5_Å_of_the_moving_O_xyz": "O 0.00 0.00 0.00; In 1.69 -0.82 -0.79; In -1.61 0.57 1.12; In -0.99 0.57 -2.00; O 0.79 -0.29 -2.68; In -0.96 -2.66 -0.19; O -2.58 0.97 -0.71; O 2.38 1.31 -0.97; O 2.05 -1.63 1.36; O -2.37 -1.45 1.09; O -1.92 -1.56 -1.70; In 1.55 2.64 0.54; In 1.25 -0.18 2.84; O -0.70 0.87 2.96; O -0.50 2.93 1.10; O 0.84 -2.98 -1.27", "imaginary_wavenumber_cm⁻¹": 99}, "end": {"metals_about_the_emptied_site": "In4"}, "end_over_the_start_eV": {"r²SCAN": 0.3, "HSE06": 0.32, "DD-PBE0": 0.33, "HISS": 0.34, "HSE06, relaxed": 0.29}, "barrier_eV": {"r²SCAN": 0.6, "HSE06": 0.65, "DD-PBE0": 0.65, "HISS": 0.67, "HSE06, relaxed": 0.61}, "barrier's_range_across_methods": {"eV": 0.07, "percent_of_their_mean": 10}, "zero-point_change_eV": 0.0, "other_saddles_that_slow_it": [{"over_r²SCAN's_highest_eV": {"r²SCAN": -0.05, "HSE06": -0.06, "DD-PBE0": -0.06, "HISS": -0.05}, "imaginary_wavenumber_cm⁻¹": 102, "zero-point_change_eV": -0.01, "prefactor_THz": {"100 °C": 4.2, "250 °C": 4.2, "400 °C": 4.3}}], "rates": {"100 °C": {"prefactor_THz": 2.6, "log10_of_the_rate_per_second": {"r²SCAN": 4.2, "HSE06": 3.6, "DD-PBE0": 3.5, "HISS": 3.3, "HSE06, relaxed": 4.1}, "range_in_decades": 0.9}, "250 °C": {"prefactor_THz": 2.6, "log10_of_the_rate_per_second": {"r²SCAN": 6.5, "HSE06": 6.1, "DD-PBE0": 6.0, "HISS": 5.9, "HSE06, relaxed": 6.5}, "range_in_decades": 0.6}, "400 °C": {"prefactor_THz": 2.6, "log10_of_the_rate_per_second": {"r²SCAN": 7.8, "HSE06": 7.5, "DD-PBE0": 7.4, "HISS": 7.3, "HSE06, relaxed": 7.8}, "range_in_decades": 0.5}}, "notes": ["Its rates count the other saddle given too, while the barrier and the prefactor beside them are those of r²SCAN's highest alone. A height over it is from single points at both saddles, as the search left them, with spin tested only at a narrow gap. Relaxed HSE06 takes HSE06's."]}, {"hop": "the vacancy moves", "saddles_on_the_way": 3, "at_the_highest": "a rearrangement on the way", "film's_change": {"furthest_move": "O by 3.40 Å", "move_over_0.5_Å": "6 O and 6 In", "bonds_broken": "15 In–O", "bonds_made": "15 In–O"}, "saddle": {"its_unstable_mode_moves_most": "O", "moving_O's_metals": "In at 2.06 Å (6 O), In at 2.10 Å (6 O), In at 2.15 Å (6 O)", "atoms_within_3.5_Å_of_the_moving_O_xyz": "O 0.00 0.00 0.00; In -0.85 -1.56 -1.04; In -1.55 1.16 0.81; In 1.70 0.77 1.08; O -2.63 -0.41 -0.39; O 2.66 -0.46 -0.46; O 1.30 2.28 -0.89; O 0.33 2.04 1.91; O 1.54 -0.93 2.35; O 0.08 -2.86 0.77; O -1.83 -0.15 2.45; In -0.42 -1.73 2.51; In 1.99 -2.38 0.04; O 0.85 -2.48 -2.00; In -0.54 2.73 -1.88; In 2.57 0.91 -2.02; O -1.44 3.10 0.05; O -1.57 -0.93 -2.93", "imaginary_wavenumber_cm⁻¹": 66}, "end": {"metals_about_the_emptied_site": "In4"}, "end_over_the_start_eV": {"r²SCAN": 0.98, "HSE06": 0.96, "DD-PBE0": 0.96, "HISS": 0.97, "HSE06, relaxed": 0.96}, "barrier_eV": {"r²SCAN": 1.25, "HSE06": 1.29, "DD-PBE0": 1.29, "HISS": 1.33, "HSE06, relaxed": 1.32}, "barrier's_range_across_methods": {"eV": 0.07, "percent_of_their_mean": 6}, "zero-point_change_eV": 0.01, "rates": {"100 °C": {"prefactor_THz": 0.11, "log10_of_the_rate_per_second": {"r²SCAN": -5.9, "HSE06": -6.4, "DD-PBE0": -6.4, "HISS": -6.9, "HSE06, relaxed": -6.7}, "range_in_decades": 1.0}, "250 °C": {"prefactor_THz": 0.11, "log10_of_the_rate_per_second": {"r²SCAN": -1.0, "HSE06": -1.4, "DD-PBE0": -1.4, "HISS": -1.7, "HSE06, relaxed": -1.6}, "range_in_decades": 0.7}, "400 °C": {"prefactor_THz": 0.11, "log10_of_the_rate_per_second": {"r²SCAN": 1.7, "HSE06": 1.4, "DD-PBE0": 1.4, "HISS": 1.1, "HSE06, relaxed": 1.2}, "range_in_decades": 0.6}}}, {"hop": "the vacancy moves", "saddles_on_the_way": 4, "film's_change": {"furthest_move": "O by 2.76 Å", "move_over_0.5_Å": "8 O and 4 In", "bonds_broken": "12 In–O", "bonds_made": "12 In–O"}, "saddle": {"its_unstable_mode_moves_most": "O", "moving_O's_metals": "In at 2.08 Å (5 O), In at 2.09 Å (5 O), In at 2.38 Å (6 O)", "atoms_within_3.5_Å_of_the_moving_O_xyz": "O 0.00 0.00 0.00; In 1.36 1.55 0.31; In -1.08 -1.33 1.19; In -0.46 -1.04 -2.09; O -0.28 -2.47 -0.56; O 1.75 -0.93 -1.94; O -0.40 2.64 0.82; In 1.75 -2.20 -0.10; In -2.27 1.85 0.42; O -2.52 0.08 1.60; O 1.46 2.33 -1.70; O -0.45 0.72 -3.28; O 3.33 0.68 0.48; O -2.57 -1.06 -2.01; O 0.20 -0.67 3.42"}, "end": {"metals_about_the_emptied_site": "In3"}, "end_over_the_start_eV": {"r²SCAN": 1.08, "HSE06": 1.14, "DD-PBE0": 1.14, "HISS": 1.22, "HSE06, relaxed": 1.11}, "barrier_eV": {"r²SCAN": 1.37, "HSE06": 1.49, "DD-PBE0": 1.49, "HISS": 1.65, "HSE06, relaxed": 1.48}, "barrier's_range_across_methods": {"eV": 0.28, "percent_of_their_mean": 19}, "notes": ["It has no rates, as the start or the saddle has another imaginary mode, or the saddle none."]}], "notes": ["The search also has a saddle that r²SCAN converged from a structure to which HSE06 had carried a higher one."]}, {"charge": "0", "start": {"vacant_O_site_in_the_perfect_film": {"its_metals_(and_how_many_O_each_has)": "In at 2.05 Å (6 O), In at 2.11 Å (6 O), In at 2.20 Å (6 O), In at 2.23 Å (6 O)", "Bader_charge_e": -1.3, "electron's_potential_energy_over_the_mean_at_O_eV": -0.08}, "trapped_electrons": {"of_the_highest_filled_level": "In with 4 O has 17% (and gains 0.60 e), In with 5 O has 15% (and gains 0.49 e)", "closest_of_those_metals": "In–In at 3.07 Å, against 3.92 in the perfect film"}}, "search": "13 relaxations at neighbouring places, 9 NEBs and 12 saddles", "ionising": "It can give electrons to the conduction band. In r²SCAN the lowest such way found has its top 0.21 eV over the start. That is only an upper bound, and has no rate, since the band lies well over its true edge at this k-point.", "hops": "None with a converged saddle and its electrons trapped all the way was found within about 3.5 eV, which doesn't show that there is none."}], "note_on_the_runs": "A run of rough relaxations has up to four, with the time of all and the steps of the longest.", "run_times": ["rough r²SCAN relaxations of a search, in our DFT code, 10 runs (179 atoms): 74 to 670 s each on 8 vCPUs (AMD EPYC, Intel Xeon).", "rough r²SCAN bands, with their saddles and descents, in our DFT code, 78 runs (179 atoms): 186 to 2,357 s each on 8 vCPUs (AMD EPYC, AMD EPYC 9755, Intel Xeon).", "r²SCAN saddle search and single point, in our DFT code, 7 runs (179 atoms): 370 to 685 s each on 8 vCPUs (AMD EPYC, AMD EPYC 9755).", "HSE06 saddle search and single point, in our DFT code, 2 runs (179 atoms): 33 to 98 s each on one H200.", "a rough r²SCAN saddle and its descents, in our DFT code, 4 runs (179 atoms): 429 to 600 s each on 4 vCPUs (AMD EPYC, AMD EPYC 9755).", "rough r²SCAN relaxations of a search, in our DFT code, 3 runs (179 atoms): 429 to 1,223 s each on 4 vCPUs (AMD EPYC, AMD EPYC 9755, Intel Xeon).", "single points in HSE06, DD-PBE0, HISS, with the search for lower states, in our DFT code, 5 runs (179 atoms): 37 to 51 s each on one H100.", "HSE06 saddle search and single point, in our DFT code, 2 runs (179 atoms): 51 to 52 s each on one H100.", "r²SCAN relaxation and single point, in our DFT code, 3 runs (179 atoms): 297 to 405 s each on 8 vCPUs (AMD EPYC 9755).", "HSE06 relaxation and single point, in our DFT code, 3 runs (179 atoms): 21 to 23 s each on one H100.", "the whole cell's rough r²SCAN force constants, by finite differences, in our DFT code, 4 runs (179 atoms): 209 to 234 s each on one H100.", "single points in HSE06, DD-PBE0, HISS, with the search for lower states, in our DFT code (179 atoms): 37 s on one H200.", "the whole cell's rough r²SCAN force constants, by finite differences, in our DFT code (179 atoms): 229 s on one H200.", "single points in r²SCAN, HSE06, DD-PBE0, HISS, with the search for lower states, in our DFT code, 2 runs (179 atoms): 43 to 57 s each on one H100."]}